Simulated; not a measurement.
{"material": "Pm-3m HoHg(110) on Pnma GeS(001)", "family": "metals on semiconductors and insulators", "design": {"substrate": "GeS", "film": "HoHg", "fit": 1}, "method": "One abrupt interface between two stoichiometric slabs in vacuum, at 0 K, with the film strained to the substrate. Indices are on the axes of each space group's standard setting. Each crystal was relaxed beforehand in r²SCAN+rVV10 in VASP. The learned potential PET-MAD ranked its faces and endings, and with D3 chose the arrangement, and but for magnetic metals and some other magnets set the film's thinning and inner displacements and each slab's far face, which DFT holds as they are. r²SCAN+rVV10 in our DFT code (PAW, 480 eV, dipole correction) relaxed up to 6 Å on each side of the interface, and the same atoms of each slab alone, for up to three pairs of endings. The values are those of the pair with the highest work of separation less the cost of its two cuts, which is the potential's less what the bare slabs gain in DFT. Band edges are those of the unstrained bulk crystals in HSE06, plus any spin–orbit shift from r²SCAN in VASP, lined up by the atoms' potentials in each slab's middle, and followed to the interface along any field there.", "check_against_measurements": {"summary": "The barriers were compared with published measurements on 249 pairs, whatever face was measured and with a pair's two barriers related by its measured gap, and were 0.45 eV off for electrons and 0.53 for holes (root mean square), with the largest misses on wide gaps. Their differences between two substrates under one metal beat predicting none, though for electrons only narrowly without the gaps of over 5 eV, but those between two metals on one substrate didn't: they were 0.44 eV off against 0.38, though 70% of those measured at 0.2 eV or more had the right sign. The works were compared with those of 62 pairs, mostly from liquid drops on ceramics or glass and then raised by 28% (the median by which the solid metals' calculated surface energies exceed their liquids' measured surface tensions), and were 0.76 J/m² too high on average, most of all on nitrides, SiC and diamond, and their differences were worse than predicting none (1.04 against 0.54 J/m²). The dipole is unchecked. Where two metals' barriers were calculated to differ by 0.65 eV or more, the measured difference was typically a third of that, so a ranking of metals is the calculation's, and may not hold in real contacts. The 25 electron barriers that were calculated at 0.6 eV or less, with 1.5 eV or more for holes, were 0.5 eV too low on average. About a fifth of the library was added after this comparison: most of its magnets, ordered alloys and semimetals, every crystal of over 24 atoms, and those with Pr, Nd or a noble gas. Eleven electron barriers with those metals, seven of them Cr's, were then 0.77 eV off, or 0.43 without Cr on BN, which was 2.2 eV too low. Three more were stopped unfinished.", "properties": {"electron barrier": {"bar": "missed, with an error in a change of substrate of 0.63 eV, against a bar of 0.40 and 1.31 for predicting no change", "least_change_taken_as_resolved": "0.65 eV"}, "hole barrier": {"bar": "missed, with an error in a change of substrate of 0.80 eV, against a bar of 0.40 and 1.71 for predicting no change", "least_change_taken_as_resolved": "0.8 eV"}}, "failed": {"a barrier's change between two metals on one substrate": "an error of 0.44 eV, against a bar of 0.40 and 0.38 for predicting no change", "work of separation": "an error in a change of 1.04 J/m², against a bar of 0.45 and 0.54 for predicting no change"}}, "known_limit": "Against measurements of liquid metals on crystals with a gap, this method's works of separation did worse than predicting no change. They are those of ideal, clean faces, and can be many times the measured ones, above all on diamond, SiC and nitrides. Where our DFT code holds a lanthanide's 4f shell in the core, it uses pslibrary's PAW files with an added f projector. That projector was set by agreement with VASP, so a repeat in VASP isn't wholly independent.", "warnings": ["The 4f electrons of Ho are held in the core, as for a trivalent atom, by pslibrary's PAW files with an added f projector that was set by agreement with VASP.", "Nothing tests how far the two crystals would react in time, or whether this interface could be grown. Other faces, endings or oxygen contents can give very different values."], "caution": "Some of these results are doubtful; see the notes after them.", "substrate": {"formula": "GeS", "space_group": "Pnma", "lattice_lengths_A": [10.519, 3.602, 4.409], "face": "(001)", "cells_in_the_ending": 1, "outer_planes_before_relaxing": "Ge, S₂ at 1.6 Å, Ge at 2.2 Å", "on_the_relaxed_bare_face": "each element's outermost atom lies at a depth of 0.0 Å for Ge and 1.2 Å for S", "hse06_gap_eV": 1.69, "r2scan_rvv10_gap_without_spin_orbit_coupling_eV": 1.3, "spin_orbit_coupling_included": true, "bare_ionisation_energy_eV": 5.12, "bare_electron_affinity_eV": 3.43}, "film": {"formula": "HoHg", "space_group": "Pm-3m", "lattice_lengths_A": [3.66, 3.66, 3.66], "face": "(110)", "cells_in_the_ending": 1, "outer_planes_before_relaxing": "HoHg, HoHg at 2.6 Å", "on_the_relaxed_bare_face": "each element's outermost atom lies at a depth of 0.0 Å for Ho and 0.0 Å for Hg", "note": "The lattice lengths are the unstrained crystal's, and the bare levels the strained film's.", "bare_work_function_eV": 3.82}, "fit": "2 cells of HoHg(110) on 1 of GeS(001), with [001] along [010], in 37.9 Å² and 60 atoms; the film is strained by +1.6% and −1.6% in the plane and +0.5% along its normal", "values": {"electron_barrier_eV": 1.21, "hole_barrier_eV": 0.48, "work_of_separation_J_per_m2": 1.72, "shortest_distance_across_A": 2.61, "interface_dipole_eV": -0.83}, "standard_errors": {}, "definitions": {"electron_barrier_eV": "The substrate's conduction edge less the Fermi level.", "hole_barrier_eV": "The Fermi level less the substrate's valence edge.", "work_of_separation_J_per_m2": "The energy to part the interface into two relaxed slabs, with the film still strained.", "shortest_distance_across_A": "The shortest distance between an atom of the substrate and one of the film.", "interface_dipole_eV": "How far joining raises the film's levels against the substrate's, from where a common vacuum level puts them."}, "search": ["the learned potential PET-MAD, with D3's dispersion, relaxed 32 placings, and has a work of separation of 1.64 J/m² for this one", "GeS ends, before relaxing and in one cell of its face, in Ge, S₂ at 1.6 Å, Ge at 2.2 Å", "HoHg ends, before relaxing and in one cell of its face, in HoHg, HoHg at 2.6 Å", "the potential has no spin, and was given Y in place of Ho"], "other_endings": [], "bonding": "shortest distance across 2.61 Å (Ho–S, the film's atom first); contacts within 1.17 times their covalent radii and 0.7 Å of both atoms' shortest: Ho–S 7.9 per nm² at 2.61 Å, Hg–Ge 2.6 per nm² at 2.65 Å, Ho–Ge 5.3 per nm² at 3.29 Å", "structure": {"cell_A": [[3.602, 0.0, 0.0], [0.0, 10.519, 0.0], [0.0, 0.0, 50.4]], "symbols": "Ge S S Ge Ge S S Ge Ge S S Ge Ge S S Ge Ge S S Ge Ge S S Ge Ge S S Ge Ge S S Ge Ge S S Ge Ge S S Ge Ho Hg Ho Hg Ho Hg Ho Hg Ho Hg Ho Hg Ho Hg Ho Hg Ho Hg Ho Hg", "substrate_atoms": 40, "positions_from_the_learned_potential_A": [[2.71, 0.47, 7.69], [0.91, 1.48, 8.96], [2.7, 8.92, 8.97], [0.9, 3.92, 9.45], [0.9, 9.25, 10.57], [2.7, 3.63, 11.02], [0.9, 6.89, 11.15], [2.71, 1.26, 11.75], [2.7, 6.58, 12.74], [0.91, 1.61, 13.34], [2.7, 8.92, 13.45], [0.9, 3.96, 14.0], [0.9, 9.22, 15.04], [2.7, 3.66, 15.59], [0.9, 6.85, 15.65], [2.7, 1.3, 16.2], [2.7, 6.56, 17.25], [0.9, 1.59, 17.8], [2.7, 8.92, 17.86], [0.9, 3.96, 18.41], [0.9, 9.22, 19.45], [2.7, 3.66, 20.0], [0.9, 6.85, 20.06], [2.7, 1.3, 20.61], [2.7, 6.56, 21.66], [0.9, 1.59, 22.21], [2.7, 8.92, 22.27], [0.9, 3.96, 22.82], [0.9, 9.22, 23.86], [2.7, 3.65, 24.41], [0.91, 6.87, 24.59], [2.7, 1.26, 24.94], [2.71, 6.69, 26.19], [0.9, 1.58, 26.53], [2.71, 9.08, 26.63], [2.71, 3.92, 28.2], [0.91, 10.09, 27.93], [2.71, 2.22, 29.92], [0.91, 7.3, 29.34], [2.71, 5.85, 29.89], [0.91, 7.57, 42.67], [2.71, 4.94, 42.71], [0.92, 4.94, 40.05], [2.71, 7.57, 40.06], [0.91, 7.58, 37.4], [2.71, 4.95, 37.4], [0.91, 4.89, 34.87], [2.72, 7.56, 34.74], [0.91, 7.59, 31.97], [2.71, 5.09, 32.49], [0.91, 2.31, 42.67], [2.71, 10.2, 42.71], [0.92, 10.2, 40.05], [2.71, 2.31, 40.06], [0.91, 2.32, 37.4], [2.71, 10.21, 37.4], [0.91, 10.21, 34.73], [2.72, 2.25, 34.61], [0.91, 2.41, 31.79], [2.71, 10.18, 32.22]], "relaxed_positions_A": [[2.71, 0.47, 7.69], [0.91, 1.48, 8.96], [2.7, 8.92, 8.97], [0.9, 3.92, 9.45], [0.9, 9.25, 10.57], [2.7, 3.63, 11.02], [0.9, 6.89, 11.15], [2.71, 1.26, 11.75], [2.7, 6.58, 12.74], [0.91, 1.61, 13.34], [2.7, 8.92, 13.45], [0.9, 3.96, 14.0], [0.9, 9.22, 15.04], [2.7, 3.66, 15.59], [0.9, 6.85, 15.65], [2.7, 1.3, 16.2], [2.7, 6.56, 17.25], [0.9, 1.59, 17.8], [2.7, 8.92, 17.86], [0.9, 3.96, 18.41], [0.9, 9.22, 19.45], [2.7, 3.66, 20.0], [0.9, 6.85, 20.06], [2.7, 1.3, 20.61], [2.7, 6.56, 21.66], [0.9, 1.59, 22.21], [2.7, 8.92, 22.27], [0.9, 3.96, 22.82], [0.9, 9.22, 23.86], [2.7, 3.65, 24.42], [0.9, 6.85, 24.58], [2.7, 1.27, 24.93], [2.71, 6.68, 26.18], [0.9, 1.59, 26.53], [2.7, 9.1, 26.56], [2.71, 3.83, 28.23], [0.9, 10.07, 27.88], [2.71, 2.11, 29.91], [0.91, 7.28, 29.33], [2.71, 5.79, 29.88], [0.91, 7.62, 42.5], [2.71, 4.99, 42.55], [0.92, 5.0, 39.88], [2.71, 7.63, 39.89], [0.91, 7.63, 37.23], [2.71, 5.0, 37.23], [0.91, 4.9, 34.78], [2.71, 7.56, 34.59], [0.91, 7.64, 31.92], [2.71, 5.13, 32.44], [0.91, 2.36, 42.5], [2.71, 10.25, 42.55], [0.92, 10.26, 39.88], [2.71, 2.37, 39.89], [0.91, 2.37, 37.23], [2.71, 10.26, 37.23], [0.91, 10.23, 34.61], [2.71, 2.24, 34.56], [0.91, 2.49, 31.76], [2.71, 10.23, 32.18]], "largest_force_eV_per_A": 0.02}, "notes_on_the_results": {"warnings": ["The joined cell has rearranged, moving an atom of Ge in GeS by 2.1 Å, and another search could end elsewhere.", "The crystals have begun to react or mix, and the values include that. These atoms have lost at least half of their shortest bonds to their own crystal, and are bonded to the other: 1 S of GeS (from Ge to Ho)."]}, "run_times": ["structure search with the learned potential PET-MAD and D3 (60 atoms): 120 s on 16 vCPUs (AMD EPYC).", "r²SCAN+rVV10 potentials and edges of a bulk crystal in our DFT code (8 atoms): 6 s on 16 vCPUs (Intel Xeon).", "HSE06 band edges of a bulk crystal in our DFT code (8 atoms): 6 s on 16 vCPUs (AMD EPYC).", "r²SCAN+rVV10 relaxation of a slab in our DFT code, 3 runs (20 to 60 atoms): 37 to 240 s each on 16 vCPUs (AMD EPYC, Intel Xeon).", "r²SCAN+rVV10 single point of a slab in our DFT code, 3 runs (20 to 60 atoms): 41 to 419 s each on 16 vCPUs (AMD EPYC, Intel Xeon)."]}